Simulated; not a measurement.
{"material": "P6₃/mmc WB₂(10-12) on I4₁/amd ScVO₄(110)", "family": "metals on semiconductors and insulators", "design": {"substrate": "ScVO4", "film": "WB2", "fit": 1}, "method": "One abrupt interface between two stoichiometric slabs in vacuum, at 0 K, with the film strained to the substrate. Indices are on the axes of each space group's standard setting. Each crystal was relaxed beforehand in r²SCAN+rVV10 in VASP. The learned potential PET-MAD ranked its faces and endings, and with D3 chose the arrangement, and but for magnetic metals and some other magnets set the film's thinning and inner displacements and each slab's far face, which DFT holds as they are. r²SCAN+rVV10 in our DFT code (PAW, 480 eV, dipole correction) relaxed up to 6 Å on each side of the interface, and the same atoms of each slab alone, for up to three pairs of endings. The values are those of the pair with the highest work of separation less the cost of its two cuts, which is the potential's less what the bare slabs gain in DFT. Band edges are those of the unstrained bulk crystals in HSE06, plus any spin–orbit shift from r²SCAN in VASP, lined up by the atoms' potentials in each slab's middle, and followed to the interface along any field there.", "check_against_measurements": {"summary": "The barriers were compared with published measurements on 249 pairs, whatever face was measured and with a pair's two barriers related by its measured gap, and were 0.45 eV off for electrons and 0.53 for holes (root mean square), with the largest misses on wide gaps. Their differences between two substrates under one metal beat predicting none, though for electrons only narrowly without the gaps of over 5 eV, but those between two metals on one substrate didn't: they were 0.44 eV off against 0.38, though 70% of those measured at 0.2 eV or more had the right sign. The works were compared with those of 62 pairs, mostly from liquid drops on ceramics or glass and then raised by 28% (the median by which the solid metals' calculated surface energies exceed their liquids' measured surface tensions), and were 0.76 J/m² too high on average, most of all on nitrides, SiC and diamond, and their differences were worse than predicting none (1.04 against 0.54 J/m²). The dipole is unchecked. Where two metals' barriers were calculated to differ by 0.65 eV or more, the measured difference was typically a third of that, so a ranking of metals is the calculation's, and may not hold in real contacts. The 25 electron barriers that were calculated at 0.6 eV or less, with 1.5 eV or more for holes, were 0.5 eV too low on average. About a fifth of the library was added after this comparison: most of its magnets, ordered alloys and semimetals, every crystal of over 24 atoms, and those with Pr, Nd or a noble gas. Eleven electron barriers with those metals, seven of them Cr's, were then 0.77 eV off, or 0.43 without Cr on BN, which was 2.2 eV too low. Three more were stopped unfinished.", "properties": {"electron barrier": {"bar": "missed, with an error in a change of substrate of 0.63 eV, against a bar of 0.40 and 1.31 for predicting no change", "least_change_taken_as_resolved": "0.65 eV"}, "hole barrier": {"bar": "missed, with an error in a change of substrate of 0.80 eV, against a bar of 0.40 and 1.71 for predicting no change", "least_change_taken_as_resolved": "0.8 eV"}}, "failed": {"a barrier's change between two metals on one substrate": "an error of 0.44 eV, against a bar of 0.40 and 0.38 for predicting no change", "work of separation": "an error in a change of 1.04 J/m², against a bar of 0.45 and 0.54 for predicting no change"}}, "known_limit": "Against measurements of liquid metals on crystals with a gap, this method's works of separation did worse than predicting no change. They are those of ideal, clean faces, and can be many times the measured ones, above all on diamond, SiC and nitrides.", "warnings": ["Nothing tests how far the two crystals would react in time, or whether this interface could be grown. Other faces, endings or oxygen contents can give very different values."], "caution": "Some of these results are doubtful; see the notes after them.", "substrate": {"formula": "ScVO4", "space_group": "I4_1/amd", "lattice_lengths_A": [6.775, 6.775, 6.118], "face": "(110)", "cells_in_the_ending": 1, "outer_planes_before_relaxing": "O₂, ScV at 0.9 Å, O₂ at 1.9 Å, O₂ at 2.4 Å", "on_the_relaxed_bare_face": "each element's outermost atom lies at a depth of 0.0 Å for O, 0.9 Å for V and 1.1 Å for Sc", "hse06_gap_eV": 4.14, "r2scan_rvv10_gap_without_spin_orbit_coupling_eV": 2.99, "spin_orbit_coupling_included": false, "bare_ionisation_energy_eV": 8.87, "bare_electron_affinity_eV": 4.73}, "film": {"formula": "WB2", "space_group": "P6_3/mmc", "lattice_lengths_A": [3.006, 3.006, 13.93], "face": "(10-12)", "cells_in_the_ending": 1, "outer_planes_before_relaxing": "WB, WB₂ at 0.7 Å, WB₃ at 1.2 Å, B₂ at 1.7 Å", "on_the_relaxed_bare_face": "each element's outermost atom lies at a depth of 0.0 Å for B and 0.1 Å for W", "note": "The lattice lengths are the unstrained crystal's, and the bare levels the strained film's.", "bare_work_function_eV": 4.67}, "fit": "2 cells of WB₂(10-12) on 3 of ScVO₄(110), with [1-210] along [001], in 87.9 Å² and 264 atoms; the film is strained by +1.8% and −3.4% in the plane and +0.8% along its normal", "values": {"electron_barrier_eV": 0.38, "hole_barrier_eV": 3.76, "work_of_separation_J_per_m2": 1.33, "shortest_distance_across_A": 1.45, "interface_dipole_eV": -0.44}, "standard_errors": {"electron_barrier_eV": 0.2, "hole_barrier_eV": 0.2, "interface_dipole_eV": 0.2}, "definitions": {"electron_barrier_eV": "The substrate's conduction edge less the Fermi level.", "hole_barrier_eV": "The Fermi level less the substrate's valence edge.", "work_of_separation_J_per_m2": "The energy to part the interface into two relaxed slabs, with the film still strained.", "shortest_distance_across_A": "The shortest distance between an atom of the substrate and one of the film.", "interface_dipole_eV": "How far joining raises the film's levels against the substrate's, from where a common vacuum level puts them.", "standard_errors": "Rough allowances for tied endings, a field in a slab, charge in r²SCAN's bands or a semimetal's gap on the k-mesh. They aren't statistical, and leave out the method's own error."}, "search": ["the learned potential PET-MAD, with D3's dispersion, relaxed 32 placings, and has a work of separation of 1.58 J/m² for this one", "ScVO₄ ends, before relaxing and in one cell of its face, in O₂, ScV at 0.9 Å, O₂ at 1.9 Å, O₂ at 2.4 Å", "WB₂ ends, before relaxing and in one cell of its face, in WB, WB₂ at 0.7 Å, WB₃ at 1.2 Å, B₂ at 1.7 Å"], "other_endings": [], "bonding": "shortest distance across 1.45 Å (B–O, the film's atom first); contacts within 1.17 times their covalent radii and 0.7 Å of both atoms' shortest: B–O 2.3 per nm² at 1.45–1.49 Å, W–O 4.5 per nm² at 2.02–2.17 Å, B–V 2.3 per nm² at 2.16–2.19 Å, B–Sc 1.1 per nm² at 2.69 Å, W–V 1.1 per nm² at 2.72 Å", "structure": {"cell_A": [[3.292, 5.156, 0.0], [-13.759, 5.156, 0.0], [0.0, 0.0, 44.8]], "symbols": "O O Sc V O O O O Sc V O O O O Sc V O O O O Sc V O O O O Sc V O O O O Sc V O O O O Sc V O O O O Sc V O O O O Sc V O O O O Sc V O O O O Sc V O O O O Sc V O O O O Sc V O O O O Sc V O O O O Sc V O O O O Sc V O O O O Sc V O O O O Sc V O O O O Sc V O O O O Sc V O O O O Sc V O O O O Sc V O O O O Sc V O O O O Sc V O O W B B B W B B W B B B W W B B B W B B W B B B W W B B B W B B W B B B W W B B B W B B W B B B W W B B B W B B W B B B W W B B B W B B W B B B W W B B B W B B W B B B W W B B B W B B W B B B W W B B B W B B W B B B W W B B B W B B W B B B W", "substrate_atoms": 144, "positions_from_the_learned_potential_A": [[-3.72, 6.26, 6.61], [-9.11, 9.22, 6.6], [-5.23, 5.17, 7.7], [-9.27, 7.74, 7.44], [-5.0, 7.44, 8.41], [-7.86, 8.03, 8.43], [-6.68, 5.58, 9.06], [-9.46, 4.74, 9.06], [-6.43, 7.74, 9.91], [-2.39, 5.16, 9.97], [-8.27, 6.55, 10.89], [-7.88, 3.75, 10.88], [-7.44, 8.89, 11.43], [-5.42, 6.57, 11.42], [-3.59, 7.73, 12.35], [-5.23, 5.16, 12.35], [-12.29, 4.73, 13.28], [-3.87, 5.58, 13.28], [-5.06, 8.16, 13.82], [-7.8, 7.31, 13.82], [-2.39, 5.16, 14.75], [-6.43, 7.73, 14.75], [-9.91, 4.0, 15.67], [-6.24, 6.32, 15.67], [-3.4, 6.32, 16.22], [-9.46, 9.15, 16.22], [-10.92, 5.16, 17.14], [-3.59, 7.73, 17.14], [-4.96, 7.31, 18.07], [-7.9, 8.16, 18.07], [-6.71, 5.58, 18.61], [-9.44, 4.73, 18.61], [-6.43, 7.73, 19.54], [-2.39, 5.16, 19.54], [-8.29, 6.58, 20.5], [-7.83, 3.75, 20.5], [-7.22, 8.94, 21.07], [-5.44, 6.56, 20.99], [-9.54, 7.72, 21.92], [-5.19, 5.17, 21.91], [-8.9, 9.56, 22.89], [-3.75, 5.65, 22.68], [-4.86, 8.03, 23.58], [-7.22, 6.58, 25.11], [-8.09, 4.97, 24.16], [-5.68, 7.5, 25.06], [-9.48, 4.09, 25.3], [-4.32, 6.54, 25.91], [-9.41, 6.26, 6.61], [-1.03, 4.06, 6.6], [-10.91, 5.17, 7.7], [-1.19, 2.58, 7.44], [-10.69, 7.44, 8.41], [0.21, 2.88, 8.43], [-12.37, 5.58, 9.06], [1.9, 4.74, 9.06], [-12.11, 7.74, 9.91], [-8.07, 5.16, 9.97], [-0.19, 1.4, 10.89], [-10.27, 8.91, 10.88], [0.64, 3.74, 11.43], [-11.1, 6.57, 11.42], [-9.27, 7.73, 12.35], [-10.92, 5.16, 12.35], [-0.92, 4.73, 13.28], [-9.55, 5.58, 13.28], [-10.74, 8.16, 13.82], [0.28, 2.15, 13.82], [-8.08, 5.16, 14.75], [1.65, 2.58, 14.75], [1.45, 4.0, 15.67], [-11.92, 6.32, 15.67], [-9.08, 6.32, 16.22], [-1.39, 4.0, 16.22], [0.45, 5.16, 17.14], [-9.27, 7.73, 17.14], [-10.64, 7.31, 18.07], [0.17, 3.0, 18.07], [-12.39, 5.58, 18.61], [1.92, 4.73, 18.61], [1.65, 2.58, 19.54], [-8.08, 5.16, 19.54], [-0.2, 1.4, 20.46], [-10.33, 8.85, 20.47], [0.59, 3.72, 20.98], [-11.2, 6.48, 21.14], [-1.21, 2.55, 21.95], [-10.85, 5.08, 22.04], [-0.86, 4.67, 22.93], [-9.46, 5.75, 22.91], [-10.89, 8.15, 23.54], [0.29, 2.12, 23.44], [-10.49, 10.19, 24.16], [-12.23, 7.54, 24.58], [2.35, 3.81, 25.8], [-12.0, 5.97, 25.05], [-1.33, 1.1, 6.61], [-6.72, 4.06, 6.6], [0.45, 5.17, 7.7], [-6.88, 2.58, 7.44], [-2.61, 2.28, 8.41], [-5.47, 2.88, 8.43], [-1.0, 5.58, 9.06], [-3.78, 4.74, 9.06], [-4.04, 2.58, 9.91], [-13.76, 5.16, 9.97], [-2.58, 6.55, 10.89], [-2.19, 3.75, 10.88], [-5.05, 3.74, 11.43], [-3.03, 1.42, 11.42], [-1.2, 2.58, 12.35], [0.45, 5.16, 12.35], [-6.6, 4.73, 13.28], [1.82, 5.58, 13.28], [-2.67, 3.0, 13.82], [-5.41, 2.15, 13.82], [3.29, 5.16, 14.75], [-4.04, 2.58, 14.75], [-4.23, 4.0, 15.67], [-0.55, 6.32, 15.67], [-1.0, 1.16, 16.22], [-7.07, 4.0, 16.22], [-5.23, 5.16, 17.14], [-1.2, 2.58, 17.14], [-2.56, 2.15, 18.07], [-5.51, 3.0, 18.07], [-1.02, 5.58, 18.61], [-3.76, 4.73, 18.61], [-4.04, 2.58, 19.54], [3.29, 5.16, 19.54], [-2.57, 6.6, 20.45], [-2.21, 3.76, 20.52], [-5.03, 3.7, 21.08], [-3.07, 1.43, 21.06], [-6.83, 2.58, 21.92], [0.44, 5.13, 21.91], [-6.51, 4.76, 22.91], [1.89, 5.5, 22.7], [-2.59, 2.93, 23.62], [-2.0, 7.06, 23.88], [-2.47, 5.07, 24.14], [-3.97, 2.69, 24.64], [-4.33, 4.28, 24.85], [-1.39, 1.01, 25.23], [-0.41, 3.93, 38.2], [1.79, 4.34, 38.14], [-10.13, 4.7, 37.52], [-2.09, 5.0, 37.29], [-7.91, 5.1, 37.39], [-7.32, 2.9, 37.37], [-0.22, 0.18, 37.72], [-11.93, 5.84, 36.91], [-0.66, 5.91, 37.11], [-9.69, 6.23, 36.85], [-4.52, 6.56, 36.68], [-2.34, 6.98, 36.15], [1.06, 4.8, 35.92], [1.66, 2.61, 35.67], [-7.01, 8.14, 35.31], [-0.63, 5.88, 35.06], [-8.04, 3.36, 35.1], [-5.8, 3.74, 34.86], [-12.67, 6.32, 34.84], [-8.75, 9.25, 34.54], [-2.36, 1.55, 34.56], [-9.77, 4.46, 34.29], [-3.07, 7.45, 34.02], [-4.09, 2.65, 33.75], [0.97, 3.05, 33.45], [-12.17, 5.99, 33.2], [-8.76, 3.82, 32.91], [-0.74, 4.14, 32.67], [-6.49, 4.18, 32.65], [-2.57, 7.13, 32.39], [-11.1, 7.13, 32.38], [-10.47, 4.92, 32.11], [0.83, 4.95, 32.1], [-8.2, 5.27, 31.85], [-3.14, 5.68, 31.58], [-0.88, 6.05, 31.3], [-12.87, 6.44, 31.02], [-10.59, 6.8, 30.76], [-5.55, 7.21, 30.48], [0.81, 4.97, 30.22], [-3.28, 7.57, 30.22], [-4.3, 2.78, 29.93], [-11.16, 5.35, 29.92], [-7.27, 8.31, 29.66], [-0.92, 0.62, 29.67], [-8.3, 3.53, 29.46], [-1.58, 6.48, 29.1], [-2.62, 1.71, 28.83], [-9.65, 9.84, 28.63], [-10.77, 5.1, 28.13], [-7.3, 2.9, 28.08], [0.73, 3.22, 27.81], [-5.03, 3.25, 27.86], [-1.19, 6.21, 27.31], [-9.63, 6.19, 27.45], [-9.04, 4.01, 27.29], [0.6, 1.5, 27.44], [-6.79, 4.35, 27.23], [-1.62, 4.71, 26.62], [0.63, 5.1, 26.45], [-2.06, 1.36, 38.2], [0.15, 1.76, 38.14], [-8.49, 7.28, 37.52], [-3.73, 2.42, 37.29], [-6.27, 7.67, 37.39], [-5.67, 5.48, 37.37], [1.43, 2.76, 37.72], [-10.28, 8.42, 36.91], [-2.31, 3.33, 37.11], [-8.04, 8.8, 36.85], [-6.16, 3.98, 36.68], [-3.99, 4.4, 36.15], [-0.58, 2.23, 35.92], [0.01, 0.03, 35.67], [-8.66, 5.57, 35.31], [-2.28, 3.31, 35.06], [-6.39, 5.94, 35.1], [-4.15, 6.32, 34.86], [-11.03, 8.9, 34.84], [-10.39, 6.67, 34.54], [-0.72, 4.12, 34.56], [-8.12, 7.04, 34.29], [-4.72, 4.87, 34.02], [-2.44, 5.23, 33.75], [-0.67, 0.47, 33.45], [-10.52, 8.57, 33.2], [-7.11, 6.39, 32.91], [-2.39, 1.56, 32.67], [-4.84, 6.76, 32.65], [-4.22, 4.55, 32.39], [-9.45, 9.7, 32.38], [-8.83, 7.49, 32.11], [-0.81, 2.37, 32.1], [-6.56, 7.85, 31.85], [-4.79, 3.1, 31.57], [-2.53, 3.47, 31.29], [-11.22, 9.02, 31.01], [-8.94, 9.38, 30.75], [-7.19, 4.63, 30.48], [-0.84, 2.39, 30.21], [-4.92, 5.0, 30.21], [-2.65, 5.36, 29.94], [-9.51, 7.93, 29.92], [-8.92, 5.74, 29.67], [0.73, 3.21, 29.68], [-6.66, 6.1, 29.42], [-3.21, 3.92, 29.09], [-0.97, 4.3, 28.86], [-11.31, 7.25, 28.64], [-9.12, 7.67, 28.14], [-5.67, 5.45, 28.02], [-0.89, 0.61, 27.83], [-3.38, 5.83, 27.81], [-2.79, 3.65, 27.32], [-7.99, 8.75, 27.48], [-7.42, 6.56, 27.27], [2.33, 3.96, 27.25], [-5.1, 6.95, 27.1], [-3.4, 2.18, 26.63], [-1.01, 2.51, 26.47]], "relaxed_positions_A": [[-3.72, 6.26, 6.61], [-9.11, 9.22, 6.6], [-5.23, 5.17, 7.7], [-9.27, 7.74, 7.44], [-5.0, 7.44, 8.41], [-7.86, 8.03, 8.43], [-6.68, 5.58, 9.06], [-9.46, 4.74, 9.06], [-6.43, 7.74, 9.91], [-2.39, 5.16, 9.97], [-8.27, 6.55, 10.89], [-7.88, 3.75, 10.88], [-7.44, 8.89, 11.43], [-5.42, 6.57, 11.42], [-3.59, 7.73, 12.35], [-5.23, 5.16, 12.35], [-12.29, 4.73, 13.28], [-3.87, 5.58, 13.28], [-5.06, 8.16, 13.82], [-7.8, 7.31, 13.82], [-2.39, 5.16, 14.75], [-6.43, 7.73, 14.75], [-9.91, 4.0, 15.67], [-6.24, 6.32, 15.67], [-3.4, 6.32, 16.22], [-9.46, 9.15, 16.22], [-10.92, 5.16, 17.14], [-3.59, 7.73, 17.14], [-4.96, 7.31, 18.07], [-7.9, 8.16, 18.07], [-6.71, 5.58, 18.61], [-9.44, 4.73, 18.61], [-6.43, 7.73, 19.54], [-2.39, 5.16, 19.54], [-8.3, 6.59, 20.47], [-7.81, 3.76, 20.5], [-7.21, 8.95, 21.04], [-5.47, 6.57, 20.95], [-9.55, 7.74, 21.95], [-5.19, 5.19, 21.87], [-8.9, 9.58, 22.86], [-3.73, 5.68, 22.62], [-4.77, 8.05, 23.59], [-7.19, 6.6, 25.09], [-8.07, 4.99, 24.19], [-5.64, 7.51, 25.05], [-9.54, 4.07, 25.23], [-4.32, 6.5, 25.9], [-9.41, 6.26, 6.61], [-1.03, 4.06, 6.6], [-10.91, 5.17, 7.7], [-1.19, 2.58, 7.44], [-10.69, 7.44, 8.41], [0.21, 2.88, 8.43], [-12.37, 5.58, 9.06], [1.9, 4.74, 9.06], [-12.11, 7.74, 9.91], [-8.07, 5.16, 9.97], [-0.19, 1.4, 10.89], [-10.27, 8.91, 10.88], [0.64, 3.74, 11.43], [-11.1, 6.57, 11.42], [-9.27, 7.73, 12.35], [-10.92, 5.16, 12.35], [-0.92, 4.73, 13.28], [-9.55, 5.58, 13.28], [-10.74, 8.16, 13.82], [0.28, 2.15, 13.82], [-8.08, 5.16, 14.75], [1.65, 2.58, 14.75], [1.45, 4.0, 15.67], [-11.92, 6.32, 15.67], [-9.08, 6.32, 16.22], [-1.39, 4.0, 16.22], [0.45, 5.16, 17.14], [-9.27, 7.73, 17.14], [-10.64, 7.31, 18.07], [0.17, 3.0, 18.07], [-12.39, 5.58, 18.61], [1.92, 4.73, 18.61], [1.65, 2.58, 19.54], [-8.08, 5.16, 19.54], [-0.2, 1.42, 20.44], [-10.33, 8.85, 20.46], [0.6, 3.73, 20.96], [-11.2, 6.5, 21.11], [-1.15, 2.56, 21.97], [-10.84, 5.1, 22.02], [-0.79, 4.68, 22.94], [-9.44, 5.76, 22.9], [-10.86, 8.15, 23.54], [0.32, 2.12, 23.45], [-10.48, 10.16, 24.18], [-12.2, 7.49, 24.61], [2.32, 3.79, 25.79], [-12.01, 5.91, 25.08], [-1.33, 1.1, 6.61], [-6.72, 4.06, 6.6], [0.45, 5.17, 7.7], [-6.88, 2.58, 7.44], [-2.61, 2.28, 8.41], [-5.47, 2.88, 8.43], [-1.0, 5.58, 9.06], [-3.78, 4.74, 9.06], [-4.04, 2.58, 9.91], [-13.76, 5.16, 9.97], [-2.58, 6.55, 10.89], [-2.19, 3.75, 10.88], [-5.05, 3.74, 11.43], [-3.03, 1.42, 11.42], [-1.2, 2.58, 12.35], [0.45, 5.16, 12.35], [-6.6, 4.73, 13.28], [1.82, 5.58, 13.28], [-2.67, 3.0, 13.82], [-5.41, 2.15, 13.82], [3.29, 5.16, 14.75], [-4.04, 2.58, 14.75], [-4.23, 4.0, 15.67], [-0.55, 6.32, 15.67], [-1.0, 1.16, 16.22], [-7.07, 4.0, 16.22], [-5.23, 5.16, 17.14], [-1.2, 2.58, 17.14], [-2.56, 2.15, 18.07], [-5.51, 3.0, 18.07], [-1.02, 5.58, 18.61], [-3.76, 4.73, 18.61], [-4.04, 2.58, 19.54], [3.29, 5.16, 19.54], [-2.57, 6.6, 20.43], [-2.2, 3.77, 20.51], [-5.02, 3.7, 21.06], [-3.06, 1.43, 21.03], [-6.76, 2.6, 21.96], [0.48, 5.14, 21.89], [-6.5, 4.78, 22.89], [1.94, 5.51, 22.65], [-2.55, 2.95, 23.56], [-1.99, 7.09, 23.74], [-2.46, 5.09, 24.07], [-3.97, 2.73, 24.54], [-4.31, 4.31, 24.75], [-1.44, 0.98, 25.17], [-0.44, 3.93, 38.19], [1.77, 4.33, 38.13], [-10.16, 4.69, 37.51], [-2.11, 4.99, 37.28], [-7.94, 5.09, 37.38], [-7.34, 2.89, 37.36], [-0.24, 0.17, 37.71], [-11.95, 5.84, 36.9], [-0.68, 5.9, 37.1], [-9.71, 6.22, 36.84], [-4.54, 6.55, 36.67], [-2.36, 6.97, 36.14], [1.04, 4.8, 35.91], [1.63, 2.6, 35.66], [-7.03, 8.14, 35.3], [-0.66, 5.88, 35.05], [-8.06, 3.35, 35.09], [-5.82, 3.73, 34.85], [-12.7, 6.31, 34.83], [-8.77, 9.24, 34.53], [-2.39, 1.54, 34.55], [-9.79, 4.45, 34.28], [-3.1, 7.44, 34.01], [-4.11, 2.64, 33.74], [0.95, 3.04, 33.44], [-12.19, 5.99, 33.19], [-8.78, 3.81, 32.9], [-0.77, 4.13, 32.66], [-6.51, 4.17, 32.64], [-2.6, 7.12, 32.38], [-11.12, 7.12, 32.37], [-10.5, 4.91, 32.1], [0.81, 4.94, 32.09], [-8.22, 5.26, 31.84], [-3.17, 5.67, 31.56], [-0.91, 6.04, 31.28], [-12.9, 6.44, 31.0], [-10.62, 6.8, 30.74], [-5.58, 7.2, 30.45], [0.79, 4.96, 30.19], [-3.31, 7.56, 30.19], [-4.31, 2.77, 29.9], [-11.17, 5.33, 29.88], [-7.29, 8.31, 29.65], [-0.94, 0.62, 29.63], [-8.32, 3.52, 29.44], [-1.59, 6.47, 29.07], [-2.63, 1.68, 28.79], [-9.65, 9.82, 28.6], [-10.81, 5.1, 28.05], [-7.33, 2.89, 28.05], [0.72, 3.21, 27.78], [-5.05, 3.24, 27.83], [-1.22, 6.23, 27.23], [-9.65, 6.17, 27.4], [-9.07, 3.98, 27.22], [0.59, 1.49, 27.38], [-6.81, 4.32, 27.14], [-1.63, 4.7, 26.6], [0.61, 5.09, 26.41], [-2.08, 1.35, 38.19], [0.12, 1.75, 38.13], [-8.51, 7.27, 37.51], [-3.76, 2.42, 37.28], [-6.29, 7.67, 37.38], [-5.69, 5.47, 37.36], [1.41, 2.75, 37.71], [-10.31, 8.41, 36.9], [-2.33, 3.32, 37.1], [-8.06, 8.8, 36.84], [-6.19, 3.97, 36.67], [-4.01, 4.39, 36.14], [-0.61, 2.22, 35.91], [-0.01, 0.03, 35.66], [-8.68, 5.56, 35.3], [-2.3, 3.3, 35.05], [-6.41, 5.93, 35.09], [-4.17, 6.31, 34.85], [-11.05, 8.89, 34.83], [-10.42, 6.67, 34.53], [-0.74, 4.12, 34.55], [-8.14, 7.03, 34.28], [-4.74, 4.86, 34.01], [-2.46, 5.22, 33.74], [-0.7, 0.46, 33.44], [-10.54, 8.56, 33.19], [-7.14, 6.39, 32.9], [-2.41, 1.55, 32.66], [-4.86, 6.75, 32.64], [-4.24, 4.54, 32.38], [-9.47, 9.7, 32.37], [-8.85, 7.49, 32.1], [-0.84, 2.36, 32.09], [-6.58, 7.84, 31.84], [-4.81, 3.09, 31.55], [-2.55, 3.46, 31.28], [-11.25, 9.02, 31.0], [-8.98, 9.38, 30.73], [-7.22, 4.63, 30.46], [-0.86, 2.38, 30.19], [-4.94, 5.0, 30.19], [-2.66, 5.35, 29.92], [-9.53, 7.92, 29.88], [-8.94, 5.73, 29.65], [0.71, 3.2, 29.65], [-6.68, 6.1, 29.38], [-3.23, 3.9, 29.08], [-1.0, 4.29, 28.83], [-11.32, 7.24, 28.62], [-9.18, 7.68, 28.02], [-5.69, 5.43, 27.98], [-0.91, 0.58, 27.78], [-3.38, 5.8, 27.77], [-2.81, 3.64, 27.28], [-8.01, 8.74, 27.42], [-7.44, 6.56, 27.25], [2.31, 3.95, 27.23], [-5.12, 6.92, 27.09], [-3.42, 2.18, 26.56], [-1.04, 2.51, 26.43]], "largest_force_eV_per_A": 0.036}, "notes_on_the_results": {"warnings": ["The Fermi level has reached r²SCAN's own conduction band, whose carriers hold it back, so the barriers are less sure. The edges are read just behind the relaxed atoms.", "The joined cell has rearranged, moving an atom of O in ScVO₄ by 2.4 Å, and another search could end elsewhere.", "The crystals have begun to react or mix, and the values include that. These atoms have lost at least half of their shortest bonds to their own crystal, and are bonded to the other: 1 O of ScVO₄ (from V to W)."]}, "run_times": ["structure search with the learned potential PET-MAD and D3 (264 atoms): 575 s on 16 vCPUs (AMD EPYC).", "r²SCAN+rVV10 potentials and edges of a bulk crystal in our DFT code (12 atoms): 7 s on 16 vCPUs (AMD EPYC).", "HSE06 band edges of a bulk crystal in our DFT code (12 atoms): 10 s on 16 vCPUs (AMD EPYC).", "r²SCAN+rVV10 relaxation of a slab in our DFT code, 3 runs (120 to 264 atoms): 174 to 786 s each on 16 vCPUs (AMD EPYC).", "r²SCAN+rVV10 single point of a slab in our DFT code (264 atoms): 294 s on 60 vCPUs (Intel Xeon).", "r²SCAN+rVV10 single point of a slab in our DFT code, 2 runs (120 to 144 atoms): 56 to 122 s each on 16 vCPUs (AMD EPYC)."]}